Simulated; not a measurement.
{"property": "cleavage with guests", "host": "Cu", "host_structure": "fcc", "plane": "(1 0 0)", "guest": "Sn on Cu sites", "coverage": "3.92 per nm², which is 1 in 4 of the plane's own cells", "series": ["The cleavage of fcc Cu on (1 0 0), with guests on Cu sites, 1 in 4 cells", "The cleavage of fcc Cu on (1 0 0), with Sn on Cu sites"], "definition": "The guests lie in an ordered sheet at the cut. The work of separation is the energy to part the crystal at a cut, per unit area, and so is the sum of the two new faces' energies. The rigid one moves the two sides apart with no atom relaxed, and the traction is its slope with the opening. The relaxed work's change for each guest is the guest's energy on the new face less that in the crystal, which is the segregation energy in Rice and Wang's theory of embrittlement. A negative one weakens the crystal. The number of guests is fixed, as in a fast fracture, and every cell is neutral. The relaxed work takes them from their lowest form in the crystal to their lowest on a face, and the rigid one parts the crystal as it has relaxed around them. The rigid values are those of one cut. The cut one layer further along, or one that leaves the guests on the other half, can be weaker. Other defects of the same atoms in the crystal, such as an interstitial guest beside a vacancy, weren't searched, and may be lower. The z axis is the plane's normal, so a slab's upper face is (1 0 0).", "method": "r²SCAN in VASP 6.6.1 (a patched build), on 32 sites that are 14.3 Å thick, in a cell of 5.05 × 5.05 Å, with about 12.5 Å of vacuum once they're apart. The learned potential PET-MAD ranked the plane's cuts, of which r²SCAN's lowest was taken, and searched the clean faces for a reconstruction in this cell. It then relaxed the guest from the faces' outermost Cu sites, and from each sort of Cu site in the crystal, in 22 relaxations. r²SCAN relaxed the lowest forms, and every value and structure here is DFT's. In the crystal the plane's lattice and the cell's lean were held, and its height relaxed on the coarser mesh, so the traction at no opening isn't quite zero. The guest was given no moment of its own in its relaxations. Proposed forms in which a layer peels off, or a whole dense plane of a clean face slides onto other sites, were left out, since in a metastable crystal they begin another phase. The slab's middle, with 8 of its atoms, was held as in the crystal. The rest was relaxed on 36 k-points, and the energy is on 121 k-points, with Methfessel–Paxton smearing of 0.3 eV and, where its faces differ, a dipole correction. A relaxation had that only if the slab has a gap and its two vacuum levels differ by over 1 eV. The closed cell has the same points in the plane, and its cut was opened by lengthening its third vector, with fewer points along that as it opens, which can move the curve's tail by up to 3% of the work. All values are from plane waves to 600 eV and the PAW datasets Cu_GW and Sn_d_GW. Stresses were corrected for the basis's Pulay stress. The clean cells were run without spin. PBEsol, RPBE and r²SCAN+rVV10 repeated the key energies, and the traction at r²SCAN's peak, as single points on its structures, strained to their own lattices, but for r²SCAN+rVV10, which is on r²SCAN's. The other functionals had the starting moments of r²SCAN's magnetic states, and tried no others. Bader's charges are from critic2. Neighbours are listed out to 3.08 Å, or to 1.22 times the nearest one's distance if that is more, and gaps are those on the k-mesh. There is no spin–orbit coupling, zero-point motion or temperature.", "known_errors": "On the cases calculated so far, the main method missed its check against published measurements, most of them taken from abstracts or at second hand: against solutes' measured enthalpies of segregation to elements' surfaces, the sign was right in 63 of 69. The size was off by 85% (0.33 eV) at the median of 30, and typically 1.7 times the measured one, and the order was right in 87% of the pairs whose measurements differ by over 30%. In a few tests, a finer k-mesh, a thicker slab or single points in a second code, our DFT code, moved a guest's change in the relaxed work by about 0.01 eV, or under 1% of its cell's work. A harder search of 9 random cases moved none by over 0.01 eV. Those forms are included, but a face, or a guest on a site, may have a lower one too. The changes in the rigid work and the traction depend far more on the guest's form, and on how it lies to the cut: with N in AlN, two equally low forms give the first as 0.0 and −1.0 eV. ", "change_in_the_relaxed_work_eV_per_guest": {"r2SCAN": -1.51, "PBEsol": -1.43, "RPBE": -1.18, "r2SCAN+rVV10": -1.56}, "agreement_on_that_change": "The methods agree on the sign. They span 0.38 eV, or 27% of their mean size.", "change_in_the_relaxed_work_percent": {"r2SCAN": -27.2, "PBEsol": -24.8, "RPBE": -28.1, "r2SCAN+rVV10": -24.1}, "change_in_the_rigid_work_eV_per_guest": {"r2SCAN": -1.13, "PBEsol": -1.06, "RPBE": -0.87, "r2SCAN+rVV10": -1.16}, "change_in_the_peak_traction_percent": {"r2SCAN": -18.5, "PBEsol": -17.2, "RPBE": -17.5, "r2SCAN+rVV10": -17.3}, "agreement_on_the_traction's_change": "The methods agree on the sign. They span 1.3 percentage points, or 7% of their mean size.", "relaxed_work_of_separation_J_per_m2": {"with_guests": {"r2SCAN": 2.53, "PBEsol": 2.74, "RPBE": 1.789, "r2SCAN+rVV10": 3.09}, "clean": {"r2SCAN": 3.48, "PBEsol": 3.64, "RPBE": 2.49, "r2SCAN+rVV10": 4.07}}, "peak_traction_GPa": {"with_guests": {"r2SCAN": 19.2, "PBEsol": 20.6, "RPBE": 15.1, "r2SCAN+rVV10": 20.9}, "clean": {"r2SCAN": 23.5, "PBEsol": 24.9, "RPBE": 18.2, "r2SCAN+rVV10": 25.2}}, "cut": {"bonds_broken_in_the_cell": "16 Cu–Cu of 2.53 Å", "outermost_atoms": "4 Cu on both faces", "gap_between_its_atomic_planes_ang": 1.79}, "perfect_crystal_r2SCAN": {"space_group": "Fm-3m (225)", "conventional_cell_to_which_the_indices_refer": {"a_ang": 3.573}, "atoms": [{"element": "Cu", "neighbours_ang": "12 Cu at 2.527", "bader_charge_e": 0.0}]}, "guest_in_the_crystal_r2SCAN": {"distance_from_the_cut's_middle_ang": 0.98, "neighbours_ang": "4 Cu at 2.527, 8 Cu at 2.670", "bader_charge_e": 0.37, "expansion_along_the_normal_on_the_coarser_mesh_ang": 0.39, "that_on_the_finer_mesh_estimated_from_its_remaining_stress_ang": 0.35, "starts_on_the_coarser_mesh": [{"start": "one of the search's", "ended": "as the one given"}], "structure": {"cell_ang": [[5.053, 0.0, 0.0], [0.0, 5.053, 0.0], [0.0, 0.0, 14.686]], "atoms_ang": ["Cu 1.289 1.289 1.033", "Cu 2.527 2.527 2.850", "Cu 3.791 3.791 4.634", "Cu 5.053 5.053 6.425", "Cu 6.316 6.316 8.217", "Cu 7.580 7.580 10.000", "Cu 8.818 8.818 11.817", "Cu 1.289 3.764 1.033", "Cu 2.527 5.053 2.836", "Cu 3.791 6.316 4.634", "Cu 5.053 7.580 6.425", "Cu 6.316 8.844 8.217", "Cu 7.580 10.107 10.015", "Cu 8.818 11.396 11.817", "Cu 10.107 12.634 13.768", "Cu 3.764 1.289 1.033", "Cu 5.053 2.527 2.836", "Cu 6.316 3.791 4.634", "Cu 7.580 5.053 6.425", "Cu 8.844 6.316 8.217", "Cu 10.107 7.580 10.015", "Cu 11.396 8.818 11.817", "Cu 12.634 10.107 13.768", "Cu 3.764 3.764 1.033", "Cu 5.053 5.053 2.833", "Cu 6.316 6.316 4.634", "Cu 7.580 7.580 6.425", "Cu 8.844 8.844 8.217", "Cu 10.107 10.107 10.017", "Cu 11.396 11.396 11.817", "Cu 12.634 12.634 13.768", "Sn 10.107 10.107 13.768"]}}, "guest_on_a_face_r2SCAN": {"face": "upper", "height_over_the_host's_outermost_atom_ang": 0.54, "neighbours_ang": "4 Cu at 2.583, 2 Cu at 2.895, 2 Cu at 2.922", "bader_charge_e": 0.24, "work_function_eV": {"upper_face": 4.5, "lower_face": 4.52}, "starts_on_the_coarser_mesh": [{"start": "one of the search's", "ended": "as the one given"}], "structure": {"cell_ang": [[5.053, 0.0, 0.0], [0.0, 5.053, 0.0], [0.0, 0.0, 25.0]], "atoms_ang": ["Cu 1.264 1.264 6.292", "Cu 2.527 2.526 8.021", "Cu 3.789 3.788 9.819", "Cu 5.053 5.053 11.610", "Cu 6.317 6.317 13.397", "Cu 7.580 7.580 15.186", "Cu 8.847 8.848 16.967", "Cu 1.264 3.789 6.292", "Cu 2.527 5.053 8.020", "Cu 3.789 6.318 9.819", "Cu 5.053 7.580 11.610", "Cu 6.317 8.844 13.397", "Cu 7.580 10.108 15.183", "Cu 8.849 11.366 16.972", "Cu 10.107 12.656 18.733", "Cu 3.789 1.264 6.292", "Cu 5.053 2.526 8.020", "Cu 6.318 3.788 9.819", "Cu 7.580 5.053 11.610", "Cu 8.844 6.317 13.397", "Cu 10.107 7.579 15.183", "Cu 11.366 8.848 16.967", "Cu 12.634 10.091 18.733", "Cu 3.789 3.789 6.292", "Cu 5.053 5.053 8.025", "Cu 6.318 6.318 9.819", "Cu 7.580 7.580 11.610", "Cu 8.844 8.844 13.397", "Cu 10.107 10.107 15.188", "Cu 11.365 11.366 16.972", "Cu 12.634 12.621 18.716", "Sn 10.107 10.132 19.269"]}}, "clean_slab_r2SCAN": {"work_function_eV": 4.56, "largest_move_from_the_crystal's_sites_ang": 0.03}, "rigid_opening_with_guests_r2SCAN": {"columns": ["opening_ang", "energy_J_per_m2", "traction_GPa"], "rows": ["0 | 0.0 | 1.4", "0.25 | 0.242 | 15.4", "0.45 | 0.594 | 18.9", "0.52 | 0.728 | 19.2", "0.65 | 0.976 | 18.7", "0.9 | 1.416 | 16.2", "1.4 | 2.051 | 9.67", "2.2 | 2.543 | 3.61", "apart | 2.807 | –"]}, "rigid_opening_clean_r2SCAN": {"columns": ["opening_ang", "energy_J_per_m2", "traction_GPa"], "rows": ["0 | 0.0 | 0.1", "0.25 | 0.249 | 17.7", "0.45 | 0.664 | 22.7", "0.58 | 0.967 | 23.5", "0.65 | 1.13 | 23.3", "0.9 | 1.684 | 20.7", "1.4 | 2.515 | 12.8", "2.2 | 3.167 | 4.8", "apart | 3.513 | –"]}, "run_times": ["r²SCAN relaxation of the crystal, in VASP (1 atoms): 227 s on 16 vCPUs (AMD EPYC).", "a search of cuts and their faces on the learned potential PET-MAD (8 atoms): 60 s on 16 vCPUs (AMD EPYC).", "r²SCAN relaxation of a slab, in VASP (8 atoms): 139 s on 16 vCPUs (AMD EPYC).", "r²SCAN relaxation of a slab, from a shake, in VASP (8 atoms): 301 s on 16 vCPUs (AMD EPYC).", "a search of faces in a wider cell on the learned potential PET-MAD (32 atoms): 388 s on 16 vCPUs (AMD EPYC).", "r²SCAN relaxation of a slab, in VASP, 2 runs (32 atoms): 767 to 2,112 s each on 32 vCPUs (AMD EPYC).", "r²SCAN relaxation of a slab, from a shake, in VASP (32 atoms): 2,096 s on 32 vCPUs (AMD EPYC).", "a search of a guest's sites on the learned potential PET-MAD (32 atoms): 124 s on 16 vCPUs (AMD EPYC).", "r²SCAN single point of the closed cell, in VASP, 3 runs (32 atoms): 682 to 931 s each on 32 vCPUs (AMD EPYC).", "r²SCAN single point of a slab, in VASP, 4 runs (32 atoms): 613 to 3,524 s each on 32 vCPUs (AMD EPYC, Intel Xeon).", "r²SCAN single point of a partly opened cut, in VASP, 14 runs (32 atoms): 439 to 1,218 s each on 32 vCPUs (AMD EPYC, Intel Xeon).", "PBEsol relaxation of the crystal, in VASP (1 atoms): 38 s on 16 vCPUs (AMD EPYC).", "PBEsol single point of the closed cell, in VASP, 2 runs (32 atoms): 482 to 823 s each on 32 vCPUs (AMD EPYC).", "PBEsol single point of a slab, in VASP, 4 runs (32 atoms): 492 to 1,370 s each on 32 vCPUs (AMD EPYC).", "PBEsol single point of a partly opened cut, in VASP, 2 runs (32 atoms): 384 to 432 s each on 32 vCPUs (AMD EPYC).", "RPBE relaxation of the crystal, in VASP (1 atoms): 43 s on 16 vCPUs (AMD EPYC).", "RPBE single point of the closed cell, in VASP, 2 runs (32 atoms): 410 to 770 s each on 32 vCPUs (AMD EPYC, Intel Xeon).", "RPBE single point of a slab, in VASP, 4 runs (32 atoms): 596 to 1,095 s each on 32 vCPUs (AMD EPYC).", "RPBE single point of a partly opened cut, in VASP, 2 runs (32 atoms): 307 to 396 s each on 32 vCPUs (Intel Xeon).", "r²SCAN+rVV10 single point of the closed cell, in VASP, 2 runs (32 atoms): 723 to 829 s each on 32 vCPUs (AMD EPYC).", "r²SCAN+rVV10 single point of a slab, in VASP, 4 runs (32 atoms): 971 to 1,177 s each on 32 vCPUs (AMD EPYC, Intel Xeon).", "r²SCAN+rVV10 single point of a partly opened cut, in VASP, 2 runs (32 atoms): 972 to 1,019 s each on 32 vCPUs (AMD EPYC).", "r²SCAN relaxation of the crystal with its guest, in VASP (32 atoms): 831 s on 32 vCPUs (Intel Xeon)."]}